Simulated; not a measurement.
{"property": "local vibrational modes of a defect", "host": "4H-SiC", "formula": "SiC", "defect": "B on a site of C paired with an interstitial F", "symbol": "B_C–F_i", "charge": "0", "space_group_of_the_host": "P6_3mc", "series": ["Local modes of an interstitial F paired with another defect, in 4H-SiC", "Local modes of B_C–F_i in 4H-SiC, by charge", "Local modes of B_C–F_i(0) across hosts"], "method": "Every value is calculated by DFT, and not measured, in the plane-wave PAW program VASP 6.6.1, and is in the meta-GGA r²SCAN unless it's under another method's name. The cell has 96 sites, on the lattice of r²SCAN in our DFT code, with one mean-value k-point, a cutoff of 500 eV and the PAW files B_GW, C_GW_new, F_GW_new and Si. Each run began with a rough one in PBEsol. The form and spin that it starts from were the lowest at this charge in HSE06, in a search of many sites, shapes and spins in our DFT code, on an earlier build, in which this charge is stable for some Fermi levels. That leaves out states whose carrier spreads into the host's bands. Such a search misses a lower form in about 4% of cases. r²SCAN relaxed that start, and moved each light atom (F#2 and B#1) by ±0.02 Å along three axes. The other force constants began as the perfect supercell's in r²SCAN, with guessed springs for new bonds. Those that a local mode needs were then calculated, by further moves along it, until at least 95% of it lay along calculated moves. That analysis is by our own code. To compare methods, the screened hybrid HSE06 and the GGAs PBEsol and RPBE were each set to relax the defect in that cell, and to move it there along the highest of those modes, up to three (only the highest of a degenerate set), allowing for a small change in their shape. All keep that one lattice. Each method's own would change its values. There is no dispersion term, spin–orbit coupling, temperature or zero-point expansion of the lattice.", "lab_check": "For modes of heavier atoms, r²SCAN passed a check against 45 measured lines in semiconductors, with none in an oxide. It found no mode for one. Its harmonic values of the rest were 2.0% off on average and 9% at worst, and its changes between defects in one host were 8% off, with the right sign in 269 of the 270 that were over 3%. HSE06 was about 2% off, and PBEsol and RPBE 3 to 4% too low. Over both H and heavier atoms, 45 isotope shifts were 4.6% off. Most of the measured lines were read in abstracts, reviews and tables, and no mode in a gap of the host's bands was among them.", "known_error": "In 95 defects in oxides, nitrides and other crystals with wide gaps, a cell of about twice this size changed local modes by 0.5% on average and 2.6% at most, but for one that relaxed otherwise. A 2×2×2 k-mesh changed those of about 120 defects by 0.2% on average and 3% at most. Harder PAW files at 950 eV changed 115 defects' modes by 0.5% on average and 7% at most. Moving every atom changed three defects' by at most 0.2%. A mode near a band's edge can count as local in one cell and not in another, and one can be missed if it's weakly localised, above all in a gap, or if it lies mostly on a displaced neighbour. Under 1,000 cm⁻¹ HSE06's values, which come from its forces, are now and then rough. ", "definitions": "A local mode here lies outside the perfect crystal's phonon bands (over 1% above their top, or in a gap and 2.5% clear of them), and has at least 30% of its kinetic energy on the light atoms and their neighbours. The defect's other atoms may have modes of their own, which are given apart, and only where they were calculated and lie over 2% above the bands. The point group is that of the atoms within about 3 Å of the defect, to 0.05 Å. Modes that it makes degenerate are given as one, at their mean, since the cell's shape and its k-points can split them, and can lower the point group too. Wavenumbers are harmonic unless they're called anharmonic, and are for each element's commonest isotope. Whether a mode shows in infrared absorption or Raman scattering isn't calculated. A light atom's force constants and own wavenumbers are with every other atom held, along its three principal axes, and aren't lines of a spectrum. Its quartiles are those of the wavenumbers among which its kinetic energy along that axis is shared once all atoms move. Inside the host's bands these are rough, since they rest mostly on the perfect crystal's force constants, and are no sharp lines. A small v is a vacancy.", "structure_in_r²SCAN": {"shape": "One B lies 0.42 Å from a 4-fold site of C, with 1 F at 1.48 Å and 3 Si at 1.89 to 1.92 Å. One F lies between the sites, with 1 B at 1.48 Å and 1 Si at 1.63 Å. Those two atoms are 1.48 Å apart.", "point_group": "Cs", "atoms_Å": {"B#1": "0.000 0.000 0.000", "F#2": "0.006 0.484 -1.398", "Si#3": "0.002 0.029 -2.964", "Si#4": "-1.619 -0.940 0.289", "Si#5": "1.624 -0.938 0.289", "Si#6": "0.002 1.874 0.416", "C#7": "0.001 0.003 -5.444"}, "largest_force_left_eV/Å": 0.008}, "electrons_in_r²SCAN": {"net_spin_μB": 0, "least_gap_within_one_spin_at_the_k_point_eV": 2.64, "energies_of_other_net_spins_above_it_unrelaxed_eV": {"2 μB": 2.71}}, "top_of_the_host's_phonon_bands_in_r²SCAN": "956 cm⁻¹, from the force constants of a perfect cell of 160 sites. Those lack the long-range field of the longest longitudinal optical waves, which may lie higher, or in a gap. Without that field a gap among the optical bands can also close, and a mode in it then isn't listed.", "local_modes": [{"r²SCAN_wavenumber_cm⁻¹": 1002, "degeneracy": 1, "lies": "5% above the host's phonon bands, but so near them that the longest longitudinal optical waves, which the cell lacks, may reach it", "motion": "It's shared by B#1 and F#2.", "shares_of_its_kinetic_energy": {"F#2": 0.39, "B#1": 0.36, "Si#6": 0.02}, "moves_for_a_longest_of_1": {"B#1": "-0.07 -0.78 0.63", "F#2": "0.00 0.07 -0.79", "Si#3": "0.00 0.08 0.11", "Si#4": "0.12 0.08 0.03", "Si#5": "-0.09 0.06 0.03", "Si#6": "0.00 0.12 0.11", "C#7": "0.00 0.01 0.09"}, "changes_of_bonds_with_those_moves": {"B#1–F#2": 1.61, "F#2–Si#3": -0.87, "B#1–Si#4": -0.67, "B#1–Si#5": -0.52, "B#1–Si#6": 0.76}, "direction_of_F#2's_move": "5° from the c axis", "isotopes_in_r²SCAN": [{"change": "¹⁰B in place of ¹¹B at B#1", "wavenumber_cm⁻¹": 1022, "shift_cm⁻¹": 20.3}], "by_method_cm⁻¹": {"r²SCAN": 1002, "HSE06": 1021, "PBEsol": 991, "RPBE": 983}, "methods'_range_as_%_of_their_mean": 3.8}, {"r²SCAN_wavenumber_cm⁻¹": 681, "degeneracy": 1, "lies": "in the gap between the host's phonon bands, from 627 to 740 cm⁻¹", "shares_of_its_kinetic_energy": {"B#1": 0.3, "C#7": 0.2, "Si#3": 0.1, "F#2": 0.09, "Si#6": 0.04}, "moves_for_a_longest_of_1": {"B#1": "0.00 0.08 1.00", "F#2": "0.00 0.23 0.34", "Si#3": "0.00 -0.09 -0.34", "Si#4": "0.08 0.03 -0.10", "Si#5": "-0.09 0.03 -0.09", "Si#6": "0.00 -0.19 -0.10", "C#7": "-0.02 0.09 0.78"}, "changes_of_bonds_with_those_moves": {"B#1–F#2": 0.67, "F#2–Si#3": 0.75, "B#1–Si#4": -0.21, "B#1–Si#5": -0.22, "B#1–Si#6": -0.5}, "direction_of_B#1's_move": "5° from the c axis", "isotopes_in_r²SCAN": [{"change": "¹⁰B in place of ¹¹B at B#1", "wavenumber_cm⁻¹": 689, "shift_cm⁻¹": 8.3}, {"change": "¹³C in place of ¹²C at C#7", "wavenumber_cm⁻¹": 673, "shift_cm⁻¹": -7.7}], "by_method_cm⁻¹": {"r²SCAN": 681, "HSE06": 691, "PBEsol": 659, "RPBE": 659}, "methods'_range_as_%_of_their_mean": 4.8}], "light_atoms_in_r²SCAN": [{"atom": "F#2", "neighbours_Å": {"B#1": 1.479, "Si#3": 1.631}, "angle_between_them_°": 145, "principal_axes": [{"axis": "0.00 -0.01 1.00", "force_constant_eV/Å²": 46.6, "own_wavenumber_cm⁻¹": 817, "quartiles_cm⁻¹": [680, 860, 1000]}, {"axis": "0.03 1.00 0.01", "force_constant_eV/Å²": 6.12, "own_wavenumber_cm⁻¹": 296, "quartiles_cm⁻¹": [180, 180, 310]}, {"axis": "1.00 -0.03 0.00", "force_constant_eV/Å²": 3.04, "own_wavenumber_cm⁻¹": 209, "quartiles_cm⁻¹": [100, 100, 100]}]}, {"atom": "B#1", "neighbours_Å": {"F#2": 1.479, "Si#4": 1.894, "Si#5": 1.897, "Si#6": 1.92}, "principal_axes": [{"axis": "-0.41 -0.87 0.28", "force_constant_eV/Å²": 29.1, "own_wavenumber_cm⁻¹": 847, "quartiles_cm⁻¹": [790, 900, 1000]}, {"axis": "-0.91 0.39 -0.12", "force_constant_eV/Å²": 28.4, "own_wavenumber_cm⁻¹": 838, "quartiles_cm⁻¹": [840, 930, 950]}, {"axis": "0.00 0.31 0.95", "force_constant_eV/Å²": 19.7, "own_wavenumber_cm⁻¹": 697, "quartiles_cm⁻¹": [600, 680, 800]}]}], "bonds_by_method_Å": {"B#1–F#2": {"r²SCAN": 1.479, "HSE06": 1.467, "PBEsol": 1.473, "RPBE": 1.486}}, "host_crystal": {"primitive_cell_Å": ["3.0779 0.0000 0.0000", "-1.5390 2.6655 0.0000", "0.0000 0.0000 10.0772"], "supercell_matrices": {"96 sites": [[4, 2, 0], [-2, 2, 0], [1, 2, 1]]}}, "run_times": ["r²SCAN relaxation, force constants and local modes, in VASP, in the small cell (97 atoms): 2,796 s on 16 vCPUs (AMD EPYC).", "HSE06 relaxation and displacements, in VASP, in the small cell (97 atoms): 971 s on 32 vCPUs (AMD EPYC).", "PBEsol relaxation and displacements, in VASP, in the small cell (97 atoms): 338 s on 16 vCPUs (AMD EPYC).", "RPBE relaxation and displacements, in VASP, in the small cell (97 atoms): 382 s on 16 vCPUs (AMD EPYC).", "r²SCAN single point at another spin, in VASP, in the small cell (97 atoms): 162 s on 16 vCPUs (AMD EPYC)."]}